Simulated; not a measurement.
{"formula": "Ba9SrTi10O30", "space_group": "P4", "property": "the electronic and static permittivities, Born charges and optical vibrations at Γ", "method": {"name": "the dielectric response, starting from the crystal as relaxed in PBE", "program": "our DFT code", "run_in": "PBE", "as_run": ["Our DFT code calculated the response to a field and the vibrations at Γ by perturbation theory in PBE, for the relaxed crystal."], "by_quantity": ["birefringence: PBE, of the electrons alone, at long wavelengths; in size", "refractive index: PBE, of the electrons alone, at long wavelengths"], "in_general": "Perturbation theory gives the electronic permittivity and, except in most magnets, the Born charges. Where it can't take the ground state's functional, another stands in. Harmonic vibrations give the ions' part. Against measurements, r²SCAN's electronic permittivity was typically 5% off (HSE06's 2%), at worst 31% high or 66% low, and the top frequency 3%. Across 120 crystals, r²SCAN's static permittivity was typically 4% off below 20, and 21% above. Our DFT code gives the electrons' response and force constants. A repeat uses VASP. Our own scripts take slopes where runs give only forces or Berry phases, impose symmetry and sum rules, find the modes, and apply Gonze and Lee's formulas.", "caveats": ["But for a few atoms, the crystal's cell is nearly 10 copies of a smaller one. The smaller cell's bands and phonon branches are folded into this one's zone, so a gap may be direct, or a state or mode lie at Γ, only by that folding.", "The real crystal has Ba and Sr at random. This is an ordered model of it, in a supercell of ten formula units."]}, "notes": ["Our DFT code calculated the response to a field and the vibrations at Γ by perturbation theory in PBE, for the relaxed crystal.", "But for a few atoms, the crystal's cell is nearly 10 copies of a smaller one. The smaller cell's bands and phonon branches are folded into this one's zone, so a gap may be direct, or a state or mode lie at Γ, only by that folding."], "caution": "Some of these results are doubtful; see the notes after them.", "values": {"electronic_permittivity": 5.82, "static_permittivity": null, "refractive_index": 2.412, "birefringence": 0.204, "lowest_optical_vibration_at_Γ_in_cm⁻¹": -121, "highest_vibration_at_Γ_without_the_longitudinal_shift_in_cm⁻¹": 760, "highest_vibration_at_Γ_with_the_longitudinal_shift_in_cm⁻¹": 761}, "structure": {"cell": {"a": 8.897, "c": 8.367}, "sites": [["Ba", "1a", 0, 0, 0], ["Ba", "4d", 0.1997, 0.4008, -0.0009], ["Ba", "4d", 0.1995, 0.4003, 0.5002], ["Sr", "1a", 0, 0, 0.4868], ["Ti", "1b", 0.5, 0.5, 0.2418], ["Ti", "1b", 0.5, 0.5, 0.7401], ["Ti", "4d", 0.1, 0.7008, 0.2428], ["Ti", "4d", 0.0991, 0.7025, 0.7393], ["O", "1b", 0.5, 0.5, 0.0245], ["O", "1b", 0.5, 0.5, 0.5234], ["O", "2c", 0, 0.5, 0.2663], ["O", "2c", 0, 0.5, 0.7613], ["O", "4d", 0.0987, 0.1976, 0.2681], ["O", "4d", 0.0994, 0.1994, 0.765], ["O", "4d", 0.0996, 0.7007, 0.0257], ["O", "4d", 0.0985, 0.7062, 0.5227], ["O", "4d", 0.3003, 0.6011, 0.2653], ["O", "4d", 0.2999, 0.6011, 0.7632]], "relaxed_in": "PBE", "starting_structure": "a guess, made by putting Sr on some of the Ba sites of a supercell of BaTiO3"}, "notes_on_the_results": {"notes": ["Electronic permittivity ε∞, with the ions held: 6.14 in the plane of a and b and 5.17 along c, with a mean of 5.82. Well below the gap and above the vibrations, the mean gives a refractive index of 2.412, and the birefringence is 0.204, with the lower index for a field along c.", "Born charges in e, as means over directions, with their range over an element's sites: Ba +2.78 to +2.79, Sr +2.61, Ti +6.18 to +6.22, O −3.17 to −2.64.", "The static permittivity is too unsure to count as a result. A vibration at Γ is imaginary, at 121i cm⁻¹, so in PBE the crystal would distort, unless zero-point motion or heat holds it. The ions' response holds only at a minimum. From the electrons and the real vibrations alone, the static permittivity would be 9.44 in the plane of a and b and 21.7 along c, with a mean of 13.5.", "Optical vibrations at Γ, without the longitudinal shift, run from 121i to 760 cm⁻¹, and number 147. Other imaginary ones lie at 105i cm⁻¹. The lowest one's kinetic energy is 55% O and 44% Ti, and the highest one's 78% O and 22% Ti. With the field that a long polar wave brings, the highest frequency in any direction is 761 cm⁻¹.", "By site, the lowest vibration's kinetic energy is 22% Ti4, 13% Ti3, 13% O10 and 11% O6."], "on_the_method": {"caveats": ["The static permittivity is too unsure to count as a result. A vibration at Γ is imaginary, at 121i cm⁻¹, so in PBE the crystal would distort, unless zero-point motion or heat holds it.", "Other imaginary ones lie at 105i cm⁻¹."]}}, "run_times": {"this_calculation": ["Our DFT code, PBE DFPT Γ-point phonons, permittivity and Born charges with their ground state (50 atoms, 36 k-points, 4×4×4 k-mesh for the field's response in a reduced basis): 2.0 h on 16 vCPUs (AMD EPYC)."]}}